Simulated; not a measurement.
{"title": "Ordered monolayers of R–SH (R = 11-hydroxyundecyl) on bare wurtzite ZnO(10-10)", "method": "Plane-wave PAW DFT in VASP 6.6.1, at 0 K with no vibrations. rev-vdW-DF2 relaxed the structures, and r²SCAN+rVV10, optB88-vdW and BEEF-vdW are single points on those. The three vdW-DFs use VASP's recommended PAW datasets at 500 eV, and r²SCAN+rVV10 harder ones at 600 eV. The single points have real-space projectors, a dipole correction and on a metal a finer mesh of k-points than the relaxations. Smearing is Gaussian, of 0.15 eV on a metal and otherwise 0.03, and energies are extrapolated to none. At each density, rigid molecules with extended chains were packed from random starts, the learned potential PET-MAD-S with D3 relaxed and varied the best of those, and DFT relaxed the lowest few. The free molecule is the lowest of up to four conformers, with its chain extended. A second search on the potential began from the lowest arrangements of the heads and their protons that it had found with ethyl tails.", "known_errors": "This kind of calculation missed our marks against measured monolayers, each of which was compared at its measured density, or else at the one with the lowest energy per molecule. For 33 layers the change of work function was off by 0.5 to 0.6 eV (69 to 87%, by the functional), mostly too negative, which is about as poor as guessing one value. Only 8 of those were measured from a clean face, and there rev-vdW-DF2 was off by 0.4 eV (56%). The tilts of 22 were off by 23° (109%), mostly too large. The thicknesses of 13 were off by 18%, and the densities of 18 by 19%, both mostly too small. The energies are unchecked. A second, harder search of 55 random layers found a packing over 0.1 eV lower for 3 of them, by up to 0.3 eV (16%). It moved their changes of work function, which depend strongly on the packing, by about 0.14 eV (12%) on average, and by up to 1.6 eV. Finer k-points moved 16 layers' energies by at most 0.02 eV (0.3% on average). The layer is a perfect crystal with at most three molecules in its cell, on a flat face. So small a cell can space the heads unevenly, which overstates a layer's crowding. A real layer has disordered chains, domains and pinholes, and may rebuild the face, as thiolates do on Cu, Ag and Au by binding adatoms. The search started from the stated form of the head, with acidic protons free to move, so another form may be lower. No barrier to forming the layer, or to its falling apart, was calculated. The energies leave out the entropy that a gas loses on binding, and any solvent, so they don't by themselves say which density forms. ", "face": {"name": "bare wurtzite ZnO(10-10)", "made": "The slab was cut from the bulk crystal, with 4 bilayers, of which the lowest 2 are held. Its back is bare and relaxed. It keeps the lattice constants of r²SCAN+rVV10, and was relaxed again in each layer's own cell."}, "molecule": {"formula": "C₁₁H₂₄OS", "smiles": "SCCCCCCCCCCCO", "R": "11-hydroxyundecyl"}, "equation": "R–SH → RS* + H*", "notation": "* marks what is on the face, and a negative energy is downhill from the clean face and the gas. The H* is on one of the face's anions. A tilt is from the face's normal, and the thickness runs from the clean face's highest atom to each molecule's highest, both other than H, and is averaged over the cell's molecules. The change of work function is that of the vacuum level over the face, against that under the slab. It leaves out band bending.", "layers": [{"molecules_per_nm²": 4.47, "area_per_molecule_Å²": 22.3, "molecules_in_the_cell": 3, "k_points": "2×3", "energy_of_the_equation_per_molecule_eV": {"rev-vdW-DF2": -2.71, "r²SCAN+rVV10": -2.89, "optB88-vdW": -3.15, "BEEF-vdW": -2.23}, "energy_per_area_in_rev-vdW-DF2_eV_per_nm²": -12.1, "change_of_work_function_eV": {"rev-vdW-DF2": -0.93, "r²SCAN+rVV10": -0.86, "optB88-vdW": -0.91, "BEEF-vdW": -0.78}, "tilt_of_each_tail_degrees": [39, 41, 39], "thickness_Å": 13.7, "gauche_bonds_within_the_cell's_tails": 0, "each_molecule's_bonds_to_the_face_Å": ["S–Zn 2.38, S–Zn 2.40", "S–Zn 2.27", "S–Zn 2.27"], "packings_relaxed_with_the_potential": 477, "DFT's_other_packings_above_it_eV_per_molecule": [0.01, 0.06]}, {"molecules_per_nm²": 3.98, "area_per_molecule_Å²": 25.1, "molecules_in_the_cell": 2, "k_points": "2×3", "energy_of_the_equation_per_molecule_eV": {"rev-vdW-DF2": -2.76, "r²SCAN+rVV10": -2.94, "optB88-vdW": -3.21, "BEEF-vdW": -2.34}, "energy_per_area_in_rev-vdW-DF2_eV_per_nm²": -11.0, "change_of_work_function_eV": {"rev-vdW-DF2": -0.95, "r²SCAN+rVV10": -0.87, "optB88-vdW": -0.94, "BEEF-vdW": -0.81}, "tilt_of_each_tail_degrees": [48, 46], "thickness_Å": 12.3, "gauche_bonds_within_the_cell's_tails": 0, "each_molecule's_bonds_to_the_face_Å": ["S–Zn 2.36, S–Zn 2.39", "S–Zn 2.28"], "packings_relaxed_with_the_potential": 443, "DFT's_other_packings_above_it_eV_per_molecule": [0.05, 0.11, 0.15]}, {"molecules_per_nm²": 2.98, "area_per_molecule_Å²": 33.5, "molecules_in_the_cell": 1, "k_points": "3×3", "energy_of_the_equation_per_molecule_eV": {"rev-vdW-DF2": -2.79, "r²SCAN+rVV10": -2.99, "optB88-vdW": -3.24, "BEEF-vdW": -2.43}, "energy_per_area_in_rev-vdW-DF2_eV_per_nm²": -8.3, "change_of_work_function_eV": {"rev-vdW-DF2": -1.73, "r²SCAN+rVV10": -1.69, "optB88-vdW": -1.73, "BEEF-vdW": -1.64}, "tilt_of_each_tail_degrees": [60], "thickness_Å": 9.5, "gauche_bonds_within_the_cell's_tails": 0, "each_molecule's_bonds_to_the_face_Å": ["S–Zn 2.37, S–Zn 2.46"], "packings_relaxed_with_the_potential": 222, "DFT's_other_packings_above_it_eV_per_molecule": [0.02, 0.16]}], "between_the_densities": {"molecules_per_nm²_with_the_lowest_energy_per_molecule": {"rev-vdW-DF2": 2.98, "r²SCAN+rVV10": 2.98, "optB88-vdW": 2.98, "BEEF-vdW": 2.98}, "one_density_is_within_0.05_eV_of_the_lowest_in_every_method": true, "energy_of_each_added_molecule_eV": {"from 2.98 to 3.98 per nm²": {"rev-vdW-DF2": -2.6, "r²SCAN+rVV10": -2.8, "optB88-vdW": -3.1, "BEEF-vdW": -2.1}, "from 3.98 to 4.47 per nm²": {"rev-vdW-DF2": -2.3, "r²SCAN+rVV10": -2.5, "optB88-vdW": -2.7, "BEEF-vdW": -1.4}}, "note": "An added molecule's energy is a small difference between two layers, which magnifies their errors several times."}, "structure_of_one_layer": {"molecules_per_nm²": 4.47, "cell_Å": [[12.903, 0.0, 0.0], [0.0, 5.196, 0.0], [0.0, 0.0, 48.0]], "atoms_Å": ["Zn 1.61 0.16 1.34 held", "O 1.61 1.97 1.00 held", "Zn 12.90 2.58 1.82 held", "O 12.90 4.54 1.96 held", "Zn -0.00 5.18 3.88 held", "O 0.00 1.94 3.77 held", "Zn 1.62 2.56 4.68 held", "O 1.61 4.53 4.76 held", "Zn 1.64 5.16 6.65", "O 1.62 1.96 6.63", "Zn 0.00 2.54 7.60", "O -0.00 4.54 7.60", "Zn 0.03 5.18 9.44", "O 12.87 1.95 9.52", "Zn 1.66 2.42 10.60", "O 1.62 4.42 10.39", "Zn 4.83 0.16 1.34 held", "O 4.84 1.97 1.00 held", "Zn 3.22 2.58 1.82 held", "O 3.22 4.54 1.96 held", "Zn 3.22 5.18 3.88 held", "O 3.23 1.94 3.77 held", "Zn 4.84 2.56 4.68 held", "O 4.84 4.53 4.76 held", "Zn 4.83 5.15 6.66", "O 4.81 1.93 6.58", "Zn 3.24 2.53 7.66", "O 3.22 4.53 7.63", "Zn 3.35 5.13 9.54", "O 3.29 1.93 9.57", "Zn 4.97 2.54 10.53", "O 4.87 4.47 10.48", "Zn 8.06 0.16 1.34 held", "O 8.06 1.97 1.00 held", "Zn 6.45 2.58 1.82 held", "O 6.45 4.54 1.96 held", "Zn 6.45 5.18 3.88 held", "O 6.45 1.94 3.77 held", "Zn 8.07 2.56 4.68 held", "O 8.06 4.53 4.76 held", "Zn 8.06 5.16 6.64", "O 8.09 1.94 6.57", "Zn 6.45 2.53 7.52", "O 6.47 4.51 7.58", "Zn 6.35 5.12 9.47", "O 6.51 1.87 9.34", "Zn 7.98 2.40 10.61", "O 8.11 4.47 10.46", "Zn 11.28 0.16 1.34 held", "O 11.29 1.97 1.00 held", "Zn 9.68 2.58 1.82 held", "O 9.67 4.54 1.96 held", "Zn 9.68 5.18 3.88 held", "O 9.68 1.94 3.77 held", "Zn 11.29 2.56 4.68 held", "O 11.29 4.53 4.76 held", "Zn 11.30 5.17 6.63", "O 11.29 1.96 6.61", "Zn 9.66 2.53 7.60", "O 9.69 4.53 7.60", "Zn 9.67 5.18 9.42", "O 9.61 1.95 9.51", "Zn 11.28 2.45 10.61", "O 11.30 4.48 10.42", "S 6.39 1.95 12.35", "C 6.54 3.46 13.40", "C 7.47 3.25 14.59", "C 7.75 4.55 15.34", "C 8.51 4.36 16.65", "C 8.83 5.67 17.36", "C 9.57 5.49 18.69", "C 9.91 6.83 19.36", "C 10.63 6.67 20.70", "C 11.01 8.01 21.34", "C 11.78 7.85 22.65", "C 12.23 9.17 23.24", "O 13.02 8.89 24.41", "H 6.87 4.32 12.79", "H 5.52 3.72 13.73", "H 8.42 2.81 14.23", "H 7.02 2.50 15.27", "H 8.31 5.23 14.67", "H 6.79 5.07 15.55", "H 7.93 3.70 17.32", "H 9.46 3.81 16.44", "H 7.89 6.22 17.54", "H 9.43 6.32 16.70", "H 10.49 4.92 18.53", "H 8.95 4.88 19.38", "H 8.98 7.41 19.51", "H 10.54 7.43 18.68", "H 10.00 6.09 21.40", "H 11.55 6.07 20.55", "H 10.10 8.61 21.51", "H 11.63 8.59 20.62", "H 12.67 7.22 22.49", "H 11.15 7.32 23.40", "H 11.36 9.80 23.50", "H 12.83 9.73 22.50", "H 13.41 9.72 24.74", "S 10.24 1.50 12.39", "C 11.04 1.70 14.02", "C 11.50 3.11 14.39", "C 12.17 3.07 15.77", "C 12.62 4.42 16.32", "C 13.30 4.30 17.69", "C 13.71 5.64 18.29", "C 14.38 5.51 19.67", "C 14.78 6.86 20.27", "C 15.45 6.77 21.64", "C 15.91 8.14 22.16", "C 16.58 8.09 23.52", "O 17.15 9.38 23.83", "H 10.29 1.34 14.75", "H 11.89 1.01 14.05", "H 10.64 3.81 14.39", "H 12.22 3.47 13.64", "H 11.48 2.61 16.50", "H 13.04 2.38 15.72", "H 13.32 4.90 15.60", "H 11.75 5.10 16.40", "H 14.19 3.64 17.60", "H 12.61 3.78 18.39", "H 12.83 6.30 18.37", "H 14.41 6.16 17.60", "H 15.27 4.86 19.59", "H 13.69 4.99 20.36", "H 15.47 7.38 19.57", "H 13.89 7.51 20.34", "H 16.32 6.08 21.59", "H 14.75 6.31 22.37", "H 15.05 8.83 22.21", "H 16.62 8.58 21.43", "H 17.36 7.30 23.53", "H 15.83 7.82 24.30", "H 18.10 9.26 24.07", "S 1.18 1.31 12.52", "C 2.62 1.41 13.64", "C 2.84 2.80 14.22", "C 3.67 2.74 15.49", "C 3.93 4.10 16.14", "C 4.68 4.00 17.46", "C 5.00 5.35 18.09", "C 5.72 5.23 19.43", "C 6.06 6.58 20.06", "C 6.70 6.45 21.44", "C 6.94 7.81 22.10", "C 7.40 7.69 23.54", "O 7.17 8.98 24.18", "H 2.39 0.70 14.45", "H 3.53 1.04 13.13", "H 1.86 3.26 14.44", "H 3.31 3.45 13.46", "H 3.15 2.09 16.23", "H 4.64 2.24 15.29", "H 4.49 4.75 15.43", "H 2.96 4.61 16.31", "H 5.63 3.44 17.30", "H 4.09 3.39 18.17", "H 4.06 5.92 18.23", "H 5.61 5.96 17.39", "H 6.64 4.64 19.30", "H 5.08 4.66 20.13", "H 6.72 7.15 19.39", "H 5.13 7.18 20.15", "H 7.64 5.88 21.37", "H 6.03 5.85 22.09", "H 6.00 8.38 22.09", "H 7.67 8.40 21.52", "H 8.47 7.42 23.60", "H 6.82 6.91 24.07", "H 7.52 8.94 25.09", "H 8.15 4.87 11.36", "H 1.56 4.91 11.28", "H 11.18 4.96 11.30"]}, "run_times": ["rev-vdW-DF2 relaxation of a molecule in VASP, with the learned potential PET-MAD-S choosing the steps, 4 runs (37 atoms): 345 to 493 s each on 32 vCPUs (AMD EPYC, Intel Xeon).", "single points of a molecule in VASP, in rev-vdW-DF2, optB88-vdW, BEEF-vdW (37 atoms): 361 s on 32 vCPUs (AMD EPYC).", "single points of a molecule in VASP, in r²SCAN+rVV10 (37 atoms): 386 s on 32 vCPUs (Intel Xeon).", "search over packings with the learned potential PET-MAD-S and D3, 12 runs (66 to 175 atoms): 388 to 2,518 s each on 32 vCPUs (AMD EPYC, Intel Xeon).", "rev-vdW-DF2 relaxation in VASP, with the learned potential PET-MAD-S choosing the steps, 13 runs (64 to 175 atoms): 348 to 4,058 s each on 32 vCPUs (AMD EPYC, Intel Xeon).", "single points in VASP, in rev-vdW-DF2, optB88-vdW, BEEF-vdW, 4 runs (64 to 175 atoms): 1,123 to 2,460 s each on 32 vCPUs (AMD EPYC).", "single points in VASP, in r²SCAN+rVV10, 6 runs (32 to 175 atoms): 453 to 2,620 s each on 32 vCPUs (AMD EPYC).", "single points in VASP, in rev-vdW-DF2, with spin, 3 runs (69 to 175 atoms): 577 to 2,031 s each on 32 vCPUs (AMD EPYC).", "rev-vdW-DF2 relaxation in VASP, with the learned potential PET-MAD-S choosing the steps, 6 runs (32 to 48 atoms): 388 to 1,156 s each on 16 vCPUs (AMD EPYC).", "single points in VASP, in rev-vdW-DF2, optB88-vdW, BEEF-vdW, 2 runs (32 to 48 atoms): 850 to 1,390 s each on 16 vCPUs (AMD EPYC).", "search over packings with the learned potential PET-MAD-S and D3, 6 runs (41 to 69 atoms): 111 to 411 s each on 16 vCPUs (AMD EPYC)."]}